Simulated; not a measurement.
{"material": "Pnma PtSi(101) on P-4m2 AlInP₂(112) [zincblende (110)]", "family": "metals on semiconductors and insulators", "design": {"substrate": "AlInP2", "film": "PtSi", "fit": 1}, "method": "One abrupt interface between two stoichiometric slabs in vacuum, at 0 K, with the film strained to the substrate. Indices are on the axes of each space group's standard setting. Each crystal was relaxed beforehand in r²SCAN+rVV10 in VASP. The learned potential PET-MAD ranked its faces and endings, and with D3 chose the arrangement, and but for magnetic metals and some other magnets set the film's thinning and inner displacements and each slab's far face, which DFT holds as they are. r²SCAN+rVV10 in our DFT code (PAW, 480 eV, dipole correction) relaxed up to 6 Å on each side of the interface, and the same atoms of each slab alone, for up to three pairs of endings. The values are those of the pair with the highest work of separation less the cost of its two cuts, which is the potential's less what the bare slabs gain in DFT. Band edges are those of the unstrained bulk crystals in HSE06, plus any spin–orbit shift from r²SCAN in VASP, lined up by the atoms' potentials in each slab's middle, and followed to the interface along any field there.", "check_against_measurements": {"summary": "The barriers were compared with published measurements on 249 pairs, whatever face was measured and with a pair's two barriers related by its measured gap, and were 0.45 eV off for electrons and 0.53 for holes (root mean square), with the largest misses on wide gaps. Their differences between two substrates under one metal beat predicting none, though for electrons only narrowly without the gaps of over 5 eV, but those between two metals on one substrate didn't: they were 0.44 eV off against 0.38, though 70% of those measured at 0.2 eV or more had the right sign. The works were compared with those of 62 pairs, mostly from liquid drops on ceramics or glass and then raised by 28% (the median by which the solid metals' calculated surface energies exceed their liquids' measured surface tensions), and were 0.76 J/m² too high on average, most of all on nitrides, SiC and diamond, and their differences were worse than predicting none (1.04 against 0.54 J/m²). The dipole is unchecked. Where two metals' barriers were calculated to differ by 0.65 eV or more, the measured difference was typically a third of that, so a ranking of metals is the calculation's, and may not hold in real contacts. The 25 electron barriers that were calculated at 0.6 eV or less, with 1.5 eV or more for holes, were 0.5 eV too low on average. About a fifth of the library was added after this comparison: most of its magnets, ordered alloys and semimetals, every crystal of over 24 atoms, and those with Pr, Nd or a noble gas. Eleven electron barriers with those metals, seven of them Cr's, were then 0.77 eV off, or 0.43 without Cr on BN, which was 2.2 eV too low. Three more were stopped unfinished.", "properties": {"electron barrier": {"bar": "missed, with an error in a change of substrate of 0.63 eV, against a bar of 0.40 and 1.31 for predicting no change", "least_change_taken_as_resolved": "0.65 eV"}, "hole barrier": {"bar": "missed, with an error in a change of substrate of 0.80 eV, against a bar of 0.40 and 1.71 for predicting no change", "least_change_taken_as_resolved": "0.8 eV"}}, "failed": {"a barrier's change between two metals on one substrate": "an error of 0.44 eV, against a bar of 0.40 and 0.38 for predicting no change", "work of separation": "an error in a change of 1.04 J/m², against a bar of 0.45 and 0.54 for predicting no change"}}, "known_limit": "Against measurements of liquid metals on crystals with a gap, this method's works of separation did worse than predicting no change. They are those of ideal, clean faces, and can be many times the measured ones, above all on diamond, SiC and nitrides.", "warnings": ["AlInP₂ is a small ordered cell, which stands for a crystal whose mixed atoms are usually disordered. Its gap and band edges may differ from a random one's by a few tenths of an eV.", "Nothing tests how far the two crystals would react in time, or whether this interface could be grown. Other faces, endings or oxygen contents can give very different values."], "substrate": {"formula": "AlInP2", "space_group": "P-4m2", "lattice_lengths_A": [4.0, 4.0, 5.688], "face": "(112)", "cells_in_the_ending": 1, "outer_planes_before_relaxing": "AlInP₂, AlInP₂ at 2.1 Å", "on_the_relaxed_bare_face": "each element's outermost atom lies at a depth of 0.0 Å for P, 0.7 Å for In and 0.7 Å for Al", "hse06_gap_eV": 2.19, "r2scan_rvv10_gap_without_spin_orbit_coupling_eV": 1.84, "spin_orbit_coupling_included": true, "bare_ionisation_energy_eV": 5.84, "bare_electron_affinity_eV": 3.65}, "film": {"formula": "PtSi", "space_group": "Pnma", "lattice_lengths_A": [5.611, 3.606, 5.932], "face": "(101)", "cells_in_the_ending": 1, "outer_planes_before_relaxing": "Pt₂Si, Si at 0.9 Å, Si at 1.7 Å, Pt₂Si at 2.5 Å", "on_the_relaxed_bare_face": "each element's outermost atom lies at a depth of 0.0 Å for Si and 0.1 Å for Pt", "note": "The lattice lengths are the unstrained crystal's, and the bare levels the strained film's.", "bare_work_function_eV": 5.07}, "fit": "3 cells of PtSi(101) on 2 of AlInP₂(112), with [10-1] along [11-1], in 90.7 Å² and 144 atoms; the film is strained by +4.6% and −1.8% in the plane and −1.5% along its normal", "values": {"electron_barrier_eV": 1.13, "hole_barrier_eV": 1.06, "work_of_separation_J_per_m2": 1.7, "shortest_distance_across_A": 2.27, "interface_dipole_eV": 0.28}, "standard_errors": {}, "definitions": {"electron_barrier_eV": "The substrate's conduction edge less the Fermi level.", "hole_barrier_eV": "The Fermi level less the substrate's valence edge.", "work_of_separation_J_per_m2": "The energy to part the interface into two relaxed slabs, with the film still strained.", "shortest_distance_across_A": "The shortest distance between an atom of the substrate and one of the film.", "interface_dipole_eV": "How far joining raises the film's levels against the substrate's, from where a common vacuum level puts them."}, "search": ["the learned potential PET-MAD, with D3's dispersion, relaxed 32 placings, and has a work of separation of 1.71 J/m² for this one", "AlInP₂ ends, before relaxing and in one cell of its face, in AlInP₂, AlInP₂ at 2.1 Å", "PtSi ends, before relaxing and in one cell of its face, in Pt₂Si, Si at 0.9 Å, Si at 1.7 Å, Pt₂Si at 2.5 Å", "AlInP₂'s indices are on its ordered cell's axes, and its (112) is the (110) face of its parent zincblende"], "other_endings": [], "bonding": "shortest distance across 2.27 Å (Si–P, the film's atom first); contacts within 1.17 times their covalent radii and 0.7 Å of both atoms' shortest: Si–P 1.1 per nm² at 2.27 Å, Pt–P 5.5 per nm² at 2.36–2.52 Å, Si–Al 1.1 per nm² at 2.57 Å, Pt–Al 2.2 per nm² at 2.62–2.63 Å, Pt–In 4.4 per nm² at 2.69–3.02 Å, Si–In 2.2 per nm² at 2.74–2.91 Å", "structure": {"cell_A": [[0.0, 8.022, 0.0], [-11.313, 0.0, 0.0], [0.0, 0.0, 43.2]], "symbols": "P In Al P P In Al P P In Al P P In Al P P In Al P P In Al P P In Al P P In Al P P In Al P P In Al P P In Al P P In Al P P In Al P P In Al P P In Al P P In Al P P In Al P P In Al P Pt Pt Si Si Si Si Pt Pt Pt Pt Si Si Si Si Pt Pt Pt Pt Si Si Si Si Pt Pt Pt Pt Si Si Si Si Pt Pt Pt Pt Si Si Si Si Pt Pt Pt Pt Si Si Si Si Pt Pt Pt Pt Si Si Si Si Pt Pt Pt Pt Si Si Si Si Pt Pt Pt Pt Si Si Si Si Pt Pt", "substrate_atoms": 72, "positions_from_the_learned_potential_A": [[-1.48, 5.84, 7.27], [-6.05, 7.99, 7.95], [-0.42, 3.91, 7.99], [-1.68, 2.04, 7.43], [-4.26, 3.85, 9.47], [-2.83, 5.94, 9.44], [-2.84, 1.95, 9.49], [-4.23, 0.02, 9.66], [-1.43, 1.86, 11.44], [-5.68, 3.96, 11.59], [-5.67, 7.96, 11.58], [-1.46, 6.05, 11.61], [-4.24, 7.88, 13.47], [-2.83, 1.95, 13.56], [-2.83, 5.96, 13.56], [-4.24, 4.05, 13.65], [-1.41, 5.88, 15.47], [-5.66, 7.98, 15.56], [-5.66, 3.97, 15.56], [-1.41, 2.05, 15.65], [-4.24, 3.89, 17.48], [-2.83, 5.98, 17.57], [-2.83, 1.97, 17.57], [-4.24, 0.06, 17.66], [-1.47, 1.87, 19.54], [-5.61, 3.94, 19.59], [-5.64, 0.0, 19.57], [-1.44, 6.06, 19.66], [-4.27, 7.85, 21.52], [-2.79, 1.9, 21.76], [-2.89, 5.96, 21.54], [-4.26, 4.02, 21.75], [-1.54, 5.97, 23.42], [-5.53, 7.87, 23.73], [-5.97, 4.03, 23.4], [-0.97, 2.43, 23.58], [-7.13, 5.84, 7.27], [-0.39, 7.99, 7.95], [-6.08, 3.91, 7.99], [-7.33, 2.04, 7.43], [-9.92, 3.85, 9.47], [-8.49, 5.94, 9.44], [-8.5, 1.95, 9.49], [-9.89, 0.02, 9.66], [-7.09, 1.86, 11.44], [-0.03, 3.96, 11.59], [-0.02, 7.96, 11.58], [-7.11, 6.05, 11.61], [-9.9, 7.88, 13.47], [-8.48, 1.95, 13.56], [-8.48, 5.96, 13.56], [-9.9, 4.05, 13.65], [-7.07, 5.88, 15.47], [-0.0, 7.98, 15.56], [-0.0, 3.97, 15.56], [-7.07, 2.05, 15.65], [-9.9, 3.89, 17.48], [-8.48, 5.98, 17.57], [-8.48, 1.97, 17.57], [-9.9, 0.06, 17.66], [-7.07, 1.88, 19.47], [-0.04, 3.96, 19.54], [-0.05, 7.99, 19.55], [-6.96, 6.08, 19.63], [-9.9, 7.9, 21.42], [-8.58, 2.0, 21.51], [-8.4, 6.07, 21.49], [-9.8, 4.19, 21.48], [-7.59, 5.78, 23.74], [-11.01, 7.67, 23.66], [-11.03, 4.46, 23.47], [-7.06, 1.91, 23.48], [-2.09, 4.39, 35.83], [-0.2, 0.44, 35.78], [-0.2, 2.89, 35.93], [-0.2, 6.1, 35.23], [-2.09, 0.2, 34.42], [-2.07, 3.51, 33.68], [-2.09, 5.95, 33.45], [-0.18, 2.02, 33.44], [-2.07, 0.32, 31.97], [-0.2, 4.36, 31.9], [-0.19, 6.77, 31.83], [-0.2, 2.0, 31.07], [-2.08, 4.11, 30.37], [-2.06, 7.34, 29.64], [-2.06, 1.74, 29.52], [-0.19, 5.8, 29.46], [-2.07, 4.08, 27.99], [-0.17, 0.04, 27.89], [-0.2, 2.52, 27.77], [-0.2, 5.74, 26.92], [-2.18, 7.91, 26.16], [-2.34, 3.09, 25.27], [-2.22, 5.48, 25.62], [-0.23, 1.46, 25.59], [-5.87, 4.39, 35.83], [-3.97, 0.44, 35.78], [-3.98, 2.89, 35.93], [-3.97, 6.1, 35.23], [-5.86, 0.2, 34.42], [-5.84, 3.51, 33.68], [-5.86, 5.95, 33.45], [-3.95, 2.02, 33.44], [-5.84, 0.32, 31.97], [-3.97, 4.36, 31.9], [-3.96, 6.77, 31.83], [-3.97, 2.0, 31.07], [-5.85, 4.11, 30.37], [-5.88, 7.37, 29.67], [-5.86, 1.76, 29.53], [-4.0, 5.77, 29.54], [-5.87, 4.15, 28.0], [-3.94, 0.08, 28.09], [-3.95, 2.52, 27.84], [-4.01, 5.78, 27.11], [-5.78, 7.84, 26.47], [-5.84, 3.04, 25.79], [-5.82, 5.55, 25.53], [-4.03, 1.48, 25.68], [-9.64, 4.39, 35.83], [-7.74, 0.44, 35.78], [-7.75, 2.89, 35.93], [-7.74, 6.1, 35.23], [-9.63, 0.2, 34.42], [-9.61, 3.51, 33.68], [-9.63, 5.95, 33.45], [-7.72, 2.02, 33.44], [-9.62, 0.32, 31.97], [-7.75, 4.36, 31.9], [-7.73, 6.77, 31.83], [-7.74, 2.0, 31.07], [-9.63, 4.11, 30.37], [-9.65, 7.38, 29.63], [-9.63, 1.76, 29.51], [-7.77, 5.81, 29.5], [-9.63, 4.16, 27.95], [-7.73, 0.09, 27.96], [-7.77, 2.56, 27.86], [-7.77, 5.78, 27.06], [-9.6, 7.87, 26.19], [-9.69, 3.09, 25.69], [-9.59, 5.51, 25.35], [-7.85, 1.6, 25.68]], "relaxed_positions_A": [[-1.48, 5.84, 7.27], [-6.05, 7.99, 7.95], [-0.42, 3.91, 7.99], [-1.68, 2.04, 7.43], [-4.26, 3.85, 9.47], [-2.83, 5.94, 9.44], [-2.84, 1.95, 9.49], [-4.23, 0.02, 9.66], [-1.43, 1.86, 11.44], [-5.68, 3.96, 11.59], [-5.67, 7.96, 11.58], [-1.46, 6.05, 11.61], [-4.24, 7.88, 13.47], [-2.83, 1.95, 13.56], [-2.83, 5.96, 13.56], [-4.24, 4.05, 13.65], [-1.41, 5.88, 15.47], [-5.66, 7.98, 15.56], [-5.66, 3.97, 15.56], [-1.41, 2.05, 15.65], [-4.24, 3.89, 17.48], [-2.83, 5.98, 17.57], [-2.83, 1.97, 17.57], [-4.24, 0.06, 17.66], [-1.46, 1.88, 19.54], [-5.63, 3.94, 19.59], [-5.65, -0.0, 19.56], [-1.42, 6.06, 19.65], [-4.27, 7.83, 21.5], [-2.79, 1.87, 21.74], [-2.88, 5.93, 21.51], [-4.26, 4.0, 21.73], [-1.56, 5.94, 23.42], [-5.3, 7.92, 23.81], [-5.95, 4.03, 23.4], [-0.98, 2.41, 23.56], [-7.13, 5.84, 7.27], [-0.39, 7.99, 7.95], [-6.08, 3.91, 7.99], [-7.33, 2.04, 7.43], [-9.92, 3.85, 9.47], [-8.49, 5.94, 9.44], [-8.5, 1.95, 9.49], [-9.89, 0.02, 9.66], [-7.09, 1.86, 11.44], [-0.03, 3.96, 11.59], [-0.02, 7.96, 11.58], [-7.11, 6.05, 11.61], [-9.9, 7.88, 13.47], [-8.48, 1.95, 13.56], [-8.48, 5.96, 13.56], [-9.9, 4.05, 13.65], [-7.07, 5.88, 15.47], [0.0, 7.98, 15.56], [0.0, 3.97, 15.56], [-7.07, 2.05, 15.65], [-9.9, 3.89, 17.48], [-8.48, 5.98, 17.57], [-8.48, 1.97, 17.57], [-9.9, 0.06, 17.66], [-7.08, 1.88, 19.47], [-0.02, 3.97, 19.56], [-0.03, 7.99, 19.57], [-6.99, 6.08, 19.65], [-9.91, 7.93, 21.47], [-8.54, 2.02, 21.54], [-8.39, 6.11, 21.54], [-9.77, 4.21, 21.51], [-7.65, 5.7, 23.81], [-11.03, 7.6, 23.71], [-11.06, 4.43, 23.46], [-7.0, 1.87, 23.5], [-2.1, 4.44, 35.85], [-0.2, 0.49, 35.8], [-0.21, 2.93, 35.96], [-0.2, 6.14, 35.25], [-2.09, 0.25, 34.45], [-2.07, 3.56, 33.71], [-2.09, 5.99, 33.48], [-0.19, 2.07, 33.47], [-2.08, 0.36, 32.0], [-0.21, 4.4, 31.93], [-0.19, 6.81, 31.85], [-0.2, 2.05, 31.09], [-2.09, 4.16, 30.4], [-2.08, 7.37, 29.67], [-2.07, 1.76, 29.58], [-0.21, 5.83, 29.49], [-2.09, 4.08, 28.04], [-0.18, 0.1, 27.94], [-0.22, 2.56, 27.75], [-0.26, 5.77, 26.96], [-2.16, 7.88, 26.19], [-2.38, 3.07, 25.22], [-2.25, 5.46, 25.63], [-0.18, 1.45, 25.58], [-5.87, 4.44, 35.85], [-3.98, 0.49, 35.8], [-3.98, 2.93, 35.96], [-3.98, 6.14, 35.25], [-5.86, 0.25, 34.45], [-5.84, 3.56, 33.71], [-5.86, 5.99, 33.48], [-3.96, 2.07, 33.47], [-5.85, 0.36, 32.0], [-3.98, 4.4, 31.93], [-3.97, 6.81, 31.85], [-3.97, 2.05, 31.09], [-5.86, 4.16, 30.4], [-5.88, 7.38, 29.69], [-5.86, 1.77, 29.58], [-4.01, 5.78, 29.56], [-5.89, 4.13, 28.02], [-3.92, 0.09, 28.13], [-3.95, 2.54, 27.85], [-4.01, 5.78, 27.13], [-5.76, 7.82, 26.51], [-5.85, 3.02, 25.76], [-5.84, 5.55, 25.53], [-4.03, 1.47, 25.74], [-9.64, 4.44, 35.85], [-7.75, 0.49, 35.8], [-7.75, 2.93, 35.96], [-7.75, 6.14, 35.25], [-9.63, 0.25, 34.45], [-9.61, 3.56, 33.71], [-9.63, 5.99, 33.48], [-7.73, 2.07, 33.47], [-9.62, 0.36, 32.0], [-7.75, 4.4, 31.93], [-7.74, 6.81, 31.85], [-7.74, 2.05, 31.09], [-9.63, 4.16, 30.4], [-9.66, 7.4, 29.65], [-9.62, 1.78, 29.55], [-7.78, 5.83, 29.51], [-9.63, 4.17, 27.99], [-7.72, 0.12, 27.95], [-7.78, 2.57, 27.87], [-7.77, 5.79, 27.07], [-9.62, 7.85, 26.25], [-9.75, 3.14, 25.72], [-9.61, 5.52, 25.37], [-7.94, 1.65, 25.66]], "largest_force_eV_per_A": 0.043}, "run_times": ["structure search with the learned potential PET-MAD and D3 (144 atoms): 380 s on 16 vCPUs (AMD EPYC).", "r²SCAN+rVV10 potentials and edges of a bulk crystal in our DFT code (4 atoms): 5 s on 16 vCPUs (AMD EPYC).", "HSE06 band edges of a bulk crystal in our DFT code (4 atoms): 7 s on 16 vCPUs (AMD EPYC).", "r²SCAN+rVV10 relaxation of a slab in our DFT code, 3 runs (72 to 144 atoms): 51 to 235 s each on 16 vCPUs (AMD EPYC, Intel Xeon).", "r²SCAN+rVV10 single point of a slab in our DFT code, 3 runs (72 to 144 atoms): 47 to 237 s each on 16 vCPUs (AMD EPYC, Intel Xeon)."]}